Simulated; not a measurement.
{"formula": "SrYAg2", "space_group": "Amm2", "property": "orbital make-up of the electronic states", "method": {"name": "r²SCAN, with Löwdin's projections of the states", "program": "our DFT code", "known_error": "In our tests on 61 crystals, our DFT code and VASP agreed within 0.05 eV on a centre and 1 point on a share nine times in ten, but another choice of orbitals often changes a share by 10 to 60% of itself, and typically moves a centre by 0.1 eV, or by 0.3 for an early metal's d and 0.7 for a metal's p."}, "notes": ["Our DFT code projects the states on free atoms' orbitals, made orthogonal by Löwdin's method, and our own script averages over energy, so counts and shares are approximate.", "A shell's centre is the mean energy of the middle 80% of its filled states, over all its element's atoms, and its marks are the means around their 10% and 90% points. Its count includes its share of the bonds, so a formally empty shell has one too.", "Energies are from the Fermi level, and states are counted down to −12 eV, or −17 for Y 4d. A shell may have gaps between its marks, so its centre is a mean and needn't be a level. Weight in a distant band can pull a mark far out, and the centre too.", "Densities of states are of both spins, and are converged to about 5%, except beside narrow peaks and in dips. Those at the Fermi level are averaged over about 0.1 eV, so beside a steep edge they take in its tail.", "The rest of the states lies in shells that aren't named, such as most elements' outer s, or in no orbital, as between the atoms. Most metals' empty p shells aren't projected on, so their neighbours' counts and shares take in part of that weight.", "The empty d shell of Sr is projected on for the shares, and not for the counts.", "The d shells of Sr and Y are wide enough to take in part of the neighbours' states, so their weight in the filled states and at the Fermi level can be too high."], "structure": {"cell": {"a": 4.886, "b": 3.957, "c": 11.369}, "sites": [["Sr", "2a", 0, 0, 0], ["Y", "2b", 0.5, 0, 0.2777], ["Ag", "2a", 0, 0, 0.7241], ["Ag", "2b", 0.5, 0, 0.571]], "relaxed_in": "r²SCAN", "starting_structure": "a guess, made by putting other elements into a known structure and scaling its cell"}, "values": {"filled_shells": {"Y 4d": {"electrons_per_atom": 2.1, "centre_eV": -1.52, "lower_mark_eV": -4.9, "upper_mark_eV": -0.2}, "Ag 4d": {"electrons_per_atom": 9.8, "centre_eV": -5.19, "lower_mark_eV": -5.6, "upper_mark_eV": -4.7}}, "states_at_the_fermi_level_per_eV_per_atom": 0.6, "mean_states_per_eV_per_atom_in_ranges_from_the_fermi_level": {"−1.5 to 0 eV": 0.47, "−0.3 to 0 eV": 0.66, "0 to 0.3 eV": 0.74, "0 to 1.5 eV": 0.94}, "shares_at_the_fermi_level_percent": {"Y 4d": 45, "Sr 4d": 24, "Ag 4d": 2, "the rest": 29}, "states_at_the_fermi_level_per_eV_per_atom_of_its_element": {"Sr 4d": 0.57, "Y 4d": 1.08, "Ag 4d": 0.029}}, "ground_state": {"method": "r²SCAN", "program": "our DFT code", "energy_above_hull_meV_per_atom": 82, "magnetic_order": "none"}, "notes_on_the_results": {"notes": ["Within 1.5 eV of the Fermi level the density of states, per eV and atom and averaged over about 0.1 eV, is highest (1.19) at +0.95 eV. Within 1.5 eV of the Fermi level it is lowest (0.14) at the lower end of that range."]}, "run_times": {"this_property": ["Our DFT code, r²SCAN single point with density of states, 2 runs (4 atoms, 700 k-points, 4,536-point k-mesh for the density of states): 22 to 58 s each on 16 vCPUs.", "Of these, the runs added for the analysis of the shells (methods run: r²SCAN) used 15 vCPU-minutes.", "Of these, the runs added for the analysis of the Fermi level (methods run: r²SCAN) used 5.9 vCPU-minutes.", "A calculation may also rest on runs that weren't added for it."]}}